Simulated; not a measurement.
{"series": "Vacancies, alone or with a guest, diffusing along the Σ9 (221)[1-10] symmetric tilt boundary of CoAl (CsCl type)", "what_changes": "the moving element", "about": "These values are gathered from the members' own records, and the series may have further members that aren't given here. A pair of members is compared in the methods that have both. The methods disagree on it if two put it in opposite orders, each by more than any stated margin, and it's otherwise too close to tell if one is within that margin. Signs are counted likewise. A percentage is null where the mean size is within the margin. Agreement between methods doesn't show that they're right.", "quantities": [{"quantity": "migration barrier in the easiest direction, in eV", "methods_and_checks": ["Each migration barrier counts from the lowest state in its own cell, so a boundary that binds the mover can have a higher one than the crystal and still carry more. A migration barrier leaves out the cost of forming the defect. Antisites weren't sought beside a guest, while one of the host's own defects stands for any small group that was found with that atom less or more. Too few measurements could be compared to pass or fail our migration barriers in conducting compounds. The mean error of r²SCAN was 1.56 eV for 3 loosely measured activation energies of guests in films of TiN (205% of their size, with all of ours too high). Such measurements disagree widely, and a film may have open gaps between its grains."], "members": [{"member": "the Al vacancy"}, {"member": "Si in place of Al, with one Al vacancy"}, {"member": "Si in place of Co, with one Co vacancy"}, {"member": "P in place of Al, with one Al vacancy"}, {"member": "P in place of Co, with one Co vacancy"}, {"member": "S in place of Al, with one Al vacancy"}, {"member": "S in place of Co, with one Co vacancy"}, {"member": "Cl in place of Al, with one Al vacancy"}, {"member": "Cl in place of Co, with one Co vacancy"}, {"member": "Ti in place of Al, with one Al vacancy"}, {"member": "Ti in place of Co, with one Co vacancy"}, {"member": "Mn in place of Al, with one Al vacancy"}, {"member": "Mn in place of Co, with one Co vacancy"}, {"member": "the Co vacancy"}, {"member": "Cu in place of Al, with one Al vacancy"}, {"member": "Cu in place of Co, with one Co vacancy"}, {"member": "Ru in place of Co, with one Co vacancy"}]}, {"quantity": "segregation energy of the lowest state, in eV (negative where it's bound)"}, {"quantity": "migration barrier in the easiest direction less the perfect crystal's, in eV"}, {"quantity": "activation energy of that mover's dilute flux in the easiest direction less the perfect crystal's, in eV (with the segregation energy counted)"}]}